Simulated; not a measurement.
{"property": "segregation of a dopant, solute or vacancy to a planar fault", "host": "GaN", "host_structure": "wurtzite", "fault": "extrinsic stacking fault on (0 0 0 1)", "guest": "Mg on a site of Ga, at a charge of −1", "series": ["Guests on sites of Ga at the extrinsic stacking fault on (0 0 0 1) in wurtzite GaN"], "definition": "A segregation energy is that of the cell with the guest at a site, less that with it at the reference, 13.9 Å from the fault's middle. A negative one means that the fault binds the guest. The cell has a uniform background of opposite charge, and no free carriers. The record is for this charge alone, which needn't be the stable one. The fault is polar: in r²SCAN an electron's potential energy steps by −0.287 eV across it, as the height rises towards the cation face. So a negative guest lies 0.287 eV higher anywhere below the fault, until free carriers screen the step. Its energies are shifted to count from the crystal on the other side, with the repeated cell's own field taken out. Every method takes r²SCAN's step, so they agree more than they otherwise would.", "method": "r²SCAN, with plane waves and PAW, in a fixed periodic cell of 264 sites, in which the faults lie 29 Å apart and the guest 11.0 Å from its images. The learned potential PET-MAD, which knows no charge, relaxed 24 starts, with the guest or its neighbours pushed off each site. r²SCAN relaxed every atom, from each ideal site, shaken and without symmetry. The plane waves faded out smoothly about a cutoff of 510 eV, with Gaussian smearing of 0.01 eV, and energies are taken to zero width. The k-mesh was 2×2×1, shifted off Γ. The DFT code's search for lower electronic states ran on each final structure, and included magnetic ones. HSE06 and PBEsol repeated the main sites as single points on r²SCAN's structures, at 480 and 480 eV. The structures were scaled by 1.000 for PBEsol, which brings the pure host to that functional's own volume. There is no spin–orbit coupling, and no vibration or temperature. Neighbours are listed out to 2.37 Å, or to 1.22 times the nearest one's distance if that is more.", "known_errors": "No segregation energy has been checked against a measurement. Wider or longer cells moved ten guests' energies by 0.003 eV (3%) on average, and at most by 0.019. A search with about three times the starts, and harder shakes, changed one of 32 cases drawn at random by over 0.01 eV: an interstitial H, by 0.08. None of those guests had a lone pair.", "segregation_energy_on_the_site_nearest_the_fault's_middle_eV": {"r2SCAN": 0.244, "HSE06": 0.245, "PBEsol": 0.24}, "agreement": "The methods agree on the sign. They span 0.005, or 2% of their mean size.", "lowest_site_near_the_fault": {"height_ang": 4.21, "segregation_energy_eV": {"r2SCAN": 0.059, "HSE06": 0.047, "PBEsol": 0.062}}, "sites": [{"height_ang": -0.98, "segregation_energy_eV": {"r2SCAN": 0.244, "HSE06": 0.245, "PBEsol": 0.24}, "r2SCAN": {"without_the_guest": {"stacking": "cubic", "neighbours_ang": "3 N at 1.947, 1 N at 1.953", "bader_charge_e": 1.66}, "neighbours_ang": "3 N at 2.031, 1 N at 2.042", "move_off_the_site_ang": 0.01, "bader_charge_e": 1.69, "gap_on_a_mesh_that_misses_the_band_edges_eV": 2.68}}, {"height_ang": 1.62, "segregation_energy_eV": {"r2SCAN": 0.143, "HSE06": 0.134, "PBEsol": 0.144}, "r2SCAN": {"without_the_guest": {"stacking": "cubic", "neighbours_ang": "3 N at 1.947, 1 N at 1.953", "bader_charge_e": 1.66}, "neighbours_ang": "3 N at 2.031, 1 N at 2.043", "move_off_the_site_ang": 0.01, "bader_charge_e": 1.69, "gap_on_a_mesh_that_misses_the_band_edges_eV": 2.76}}, {"height_ang": -3.57, "segregation_energy_eV": {"r2SCAN": 0.286}, "r2SCAN": {"without_the_guest": {"stacking": "cubic", "neighbours_ang": "3 N at 1.946, 1 N at 1.954", "bader_charge_e": 1.66}, "neighbours_ang": "3 N at 2.033, 1 N at 2.049", "move_off_the_site_ang": 0.01, "bader_charge_e": 1.7, "gap_on_a_mesh_that_misses_the_band_edges_eV": 2.6}}, {"height_ang": 4.21, "segregation_energy_eV": {"r2SCAN": 0.059, "HSE06": 0.047, "PBEsol": 0.062}, "r2SCAN": {"without_the_guest": {"stacking": "hexagonal", "neighbours_ang": "4 N at 1.949", "bader_charge_e": 1.66}, "neighbours_ang": "3 N at 2.032, 1 N at 2.041", "move_off_the_site_ang": 0.01, "bader_charge_e": 1.69, "gap_on_a_mesh_that_misses_the_band_edges_eV": 2.82}}, {"height_ang": 11.99, "segregation_energy_eV": {"r2SCAN": 0.001}, "r2SCAN": {"without_the_guest": {"stacking": "hexagonal", "neighbours_ang": "4 N at 1.948", "bader_charge_e": 1.67}, "neighbours_ang": "3 N at 2.034, 1 N at 2.048", "move_off_the_site_ang": 0.01, "bader_charge_e": 1.7, "gap_on_a_mesh_that_misses_the_band_edges_eV": 2.66}}, {"height_ang": -13.94, "role": "the reference", "stands_at_eV": 0.287, "r2SCAN": {"without_the_guest": {"stacking": "hexagonal", "neighbours_ang": "4 N at 1.948", "bader_charge_e": 1.67}, "neighbours_ang": "3 N at 2.034, 1 N at 2.048", "move_off_the_site_ang": 0.01, "bader_charge_e": 1.7, "gap_on_a_mesh_that_misses_the_band_edges_eV": 2.61}}], "clean_fault_r2SCAN": {"energy_mJ_per_m2": 78.7, "expansion_along_the_normal_ang": 0.013, "volume_for_each_site_ang3": 11.38}, "perfect_crystal_r2SCAN": {"space_group": "P6_3mc (186)", "unstrained_cell_to_which_the_indices_refer": {"a_ang": 3.184, "b_ang": 3.184, "c_ang": 5.184, "alpha": 90.0, "beta": 90.0, "gamma": 120.0}, "bulk_modulus_at_fixed_shape_and_sites_GPa": 197, "unstrained_gap_eV": 2.37}, "structures_r2SCAN": {"about": "The atoms are those nearest the guest, in Å from it, with z along the fault's normal.", "cell_ang": [[9.551, -5.514, 0.0], [0.0, 11.029, 0.0], [0.0, 0.0, 28.526]], "at_a_height_of_-0.98_ang": ["Mg 0.000 0.000 0.000", "N -1.660 -0.958 -0.672", "N 0.000 1.917 -0.672", "N 1.660 -0.958 -0.672", "N 0.000 0.000 2.042", "Ga 1.579 0.912 2.596", "Ga 0.000 -1.824 2.596", "Ga -1.579 0.912 2.596", "Ga -1.601 -0.925 -2.581", "Ga 0.000 1.849 -2.581", "Ga 1.602 -0.925 -2.581", "Ga 1.577 2.760 -0.012", "Ga 3.179 -0.014 -0.012", "Ga -1.602 -2.746 -0.012", "Ga 1.602 -2.746 -0.012", "Ga -3.179 -0.014 -0.012", "Ga -1.577 2.760 -0.012"], "at_the_reference": ["Mg 0.000 0.000 0.000", "N -1.667 -0.963 -0.656", "N 1.667 -0.963 -0.655", "N 0.000 1.925 -0.656", "N 0.000 -0.001 2.048", "Ga -1.602 -0.924 -2.561", "Ga 1.602 -0.924 -2.561", "Ga 0.000 1.851 -2.562", "Ga 0.000 1.823 2.603", "Ga -1.579 -0.912 2.604", "Ga 1.579 -0.912 2.603", "Ga 1.578 2.762 0.004", "Ga -1.603 -2.748 0.004", "Ga -3.181 -0.015 0.004", "Ga -1.577 2.762 0.004", "Ga 3.182 -0.015 0.004", "Ga 1.604 -2.748 0.004", "N 0.000 0.001 -3.215"]}, "run_times": ["r²SCAN relaxation of the perfect crystal, in the DFT code (4 atoms): 12 s on 8 vCPUs (AMD EPYC).", "r²SCAN relaxation of a fault, with single points of it and of the perfect crystal, in the DFT code, 2 runs (22 to 42 atoms): 70 to 102 s each on 16 vCPUs (AMD EPYC).", "a search of a guest's sites and forms on the learned potential PET-MAD (264 atoms): 76 s on 16 vCPUs (Intel Xeon).", "r²SCAN runs of the wide cell without a guest, in the DFT code, 2 runs (264 atoms): 35 to 280 s each on 16 vCPUs (AMD EPYC, Intel Xeon).", "r²SCAN relaxation and single point of a guest at one site, in the DFT code, 6 runs (264 atoms): 425 to 686 s each on 16 vCPUs (AMD EPYC, Intel Xeon).", "HSE06 single points on r²SCAN's structures, in the DFT code (264 atoms): 9,562 s on 32 vCPUs (AMD EPYC 9755).", "PBEsol search for the perfect crystal's volume, in the DFT code (4 atoms): 4 s on 8 vCPUs (AMD EPYC).", "PBEsol single points on r²SCAN's structures, in the DFT code, 4 runs (264 atoms): 203 to 510 s each on 16 vCPUs (AMD EPYC, AMD EPYC 9755, Intel Xeon)."]}